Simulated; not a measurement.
{"film": "amorphous In–Ga–Zn oxide (In:Ga:Zn = 2:3:1)", "defect": "an oxygen vacancy", "series": "Oxygen vacancies in amorphous In–Ga–Zn oxide (In:Ga:Zn = 2:3:1), from site to site", "method": "Plane-wave PAW DFT in our DFT code, at the one k-point (¼, ¼, ¼) and at the film's own fixed lattice. r²SCAN found the structures, with the middle of a smooth cutoff at 330 eV in the searches and then at 540 eV. HSE06, DD-PBE0 and HISS are single points at those structures, at 510 eV. DD-PBE0 has 1/ε∞ = 0.282 of exact exchange, by the film's calculated ε∞, and HISS is a double range-separated hybrid. An even number of electrons was relaxed without spin, and then tested for a lower magnetic state in r²SCAN, but in the hybrids only at saddles with a narrow gap. \"HSE06, relaxed\" is no single point, but has each structure converged again in HSE06. At each charge DFT relaxed starting structures about the site, and for a full shell that stayed there a learned potential proposed more. The lowest form at the site was taken, which needn't be the lowest in the cell. Where hops were searched, it then settled, step by step, into any lower minimum that it reaches with its electrons kept, either over less than 0.2 eV or, if that minimum is no hop away, by a way no higher than its lowest hop. Values are for the settled form unless they say otherwise. A vacancy lies at that O site of the perfect film which is left over when all O are matched to those by the least movement, so it can move while trapped electrons stay on some of the same metals. An ionised one often settles at another site, and its main level then includes that move. Annealing, which wasn't done, would let an ionised one find lower sites and the glass close up further about it, and so raise its levels. A hop moves an O or H by over 1.5 Å to another site, or changes what an H is bonded to. It keeps any trapped electrons at every minimum and saddle on its way, and in r²SCAN has a barrier back of at least 0.15 eV. Its barrier is r²SCAN's highest saddle over the start, with no zero-point energy or correction for images. Where it has several, those within 0.1 eV of that one were tested too, and some lower ones, as where its prefactor is large. Its rate adds the waiting time over any of them that lengthens the wait by a quarter or more in some method. An untested one may still be the slowest. A rate is along that one way, and counts no time in any minimum but the start. A hop's end may fall further. A single hop may be undone, so these aren't the activation energies of diffusion. Climbing-image nudged elastic bands (NEBs) ran towards the likeliest neighbouring minima. A saddle was sought at each hump, and any that converged was relaxed down both sides, until saddles, or NEBs with no hump, joined the two ends, or a few rounds had run. The lowest hops found are given, with each sort of end in turn. Rates are from harmonic transition-state theory with quantum modes and no thermal expansion, times Skodje and Truhlar's tunnelling factor for a parabolic barrier. A prefactor is one saddle's rate divided by exp(−barrier/kT), so it includes the zero-point energy, which the barrier leaves out. Every method's rate has r²SCAN's prefactor, in which any other mode within 15 cm⁻¹ of zero counts as 15. The modes are the whole cell's, at the lower cutoff. Structures and charges are r²SCAN's. In, Ga and Zn count as bonded to O within 2.65, 2.35 and 2.5 Å, and to H within 2.45, 2.2 and 2.25. A bond to O is broken or made if it passes that by 0.15 Å on both sides. Coordinates are in Å from the O, the vacant site, the H or the middle of two H.", "film's_making": "The film is modelled by 8 cubic, periodic and stoichiometric cells of 174 atoms, with no surface and no hydrogen of their own. A learned potential cooled each from a melt, at 10 K/ps from 1,900 to 700 K, at no pressure. r²SCAN relaxed the cells to zero pressure, though a cube keeps a shear stress of about 1 GPa, and aged them: it put a vacancy (neutral, and +2) or a proton at each O, or a hydride beside each metal atom, relaxed, undid that and relaxed again, and kept any form that was over 0.04 eV lower with no O–O or metal–metal bond. A wider search can still find lower ones. A sputtered or ALD film isn't made so, and its structure may differ.", "known_errors": "At 34 sites r²SCAN's search was repeated with twice the effort and another seed. Of their 50 lowest barriers, 37 stayed within 0.05 eV. The rest moved by a median of 24%, and three several-fold, mostly as the defect began in another form. At the full cutoff and with opposite finite differences, 12 hops' r²SCAN prefactors moved by 0.08 of a decade (root mean square; 20%), but the harmonic approximation itself wasn't tested. Converged again in cells eight times as large, in r²SCAN at the lower cutoff, 61 barriers moved by 0.10 eV (root mean square; 12% of their mean), and most where the defect rearranges the film widely. Nine more had saddles whose filled level lay over r²SCAN's conduction edge or within 0.3 eV of it, and at least four of those ionised. Even with their electrons kept at the defect, the nine fell by 25% on average (17% in HSE06 at those structures), and two by over 75%. At the same structures, 31 r²SCAN barriers differed in VASP by 0.05 eV (root mean square; 6%). Against the RPA at the same structures, 36 barriers of defects with H were on average 12% lower in r²SCAN, and 7 to 8% in HSE06 and DD-PBE0, while HISS's scattered by 12%. For 24 of bare vacancies, the root mean square difference was 5% in HSE06 and DD-PBE0, 10% in r²SCAN and 14% in HISS. ", "lab_check": "We found no measured barrier or rate that is known to be this defect's, so these values are unchecked. Models of films' anneals and transistors' drift that were built on like calculations have missed their tests against measurements.", "cell": {"atoms": "In24 Ga36 Zn12 O102", "side_Å": 12.95, "film's_density_g/cm³": 5.81}, "site": "cell 5, site 98 (In3), an O that was chosen at random, apart from its cell's others", "charges": [{"charge": "+2", "start": {"vacant_O_site_in_the_perfect_film,_which_isn't_the_chosen_one": {"its_metals_(and_how_many_O_each_has)": "In at 2.11 Å (6 O), In at 2.20 Å (6 O), In at 2.22 Å (5 O), In at 2.32 Å (6 O)", "Bader_charge_e": -1.3, "electron's_potential_energy_over_the_mean_at_O_eV": 0.45}}, "search": "19 relaxations at neighbouring places, 47 NEBs and 38 saddles, after pooling with another search in this cell", "hops": [{"hop": "the vacancy moves", "saddles_on_the_way": 1, "film's_change": {"furthest_move": "O by 1.71 Å", "move_over_0.5_Å": "5 O", "bonds_broken": "3 In–O and 3 Zn–O", "bonds_made": "4 In–O, 1 Ga–O and 2 Zn–O"}, "saddle": {"its_unstable_mode_moves_most": "O", "moving_O's_metals": "Ga at 1.84 Å (4 O), Ga at 1.86 Å (5 O)", "atoms_within_3.5_Å_of_the_moving_O_xyz": "O 0.00 0.00 0.00; Ga -1.36 -0.39 -1.16; Ga -0.20 0.50 1.77; Ga 1.41 1.91 -0.16; O 1.99 0.75 -1.49; O 0.33 2.31 1.31; O 1.20 -0.57 2.33; Zn 2.30 -1.25 -1.08; Zn 0.92 -2.33 1.43; O -2.92 -0.51 -0.20; O -1.20 0.65 -2.67; O -1.98 -0.11 2.25; O -0.89 -1.97 -2.11; O 1.70 -3.00 -0.38", "imaginary_wavenumber_cm⁻¹": 129}, "end": {"metals_about_the_emptied_site": "InGa2Zn"}, "end_over_the_start_eV": {"r²SCAN": 0.55, "HSE06": 0.57, "DD-PBE0": 0.57, "HISS": 0.57, "HSE06, relaxed": 0.56}, "barrier_eV": {"r²SCAN": 0.72, "HSE06": 0.73, "DD-PBE0": 0.73, "HISS": 0.72, "HSE06, relaxed": 0.73}, "barrier's_range_across_methods": {"eV": 0.01, "percent_of_their_mean": 2}, "zero-point_change_eV": 0.01, "rates": {"100 °C": {"prefactor_THz": 8.0, "log10_of_the_rate_per_second": {"r²SCAN": 3.2, "HSE06": 3.1, "DD-PBE0": 3.1, "HISS": 3.2, "HSE06, relaxed": 3.1}, "range_in_decades": 0.1}, "250 °C": {"prefactor_THz": 8.8, "log10_of_the_rate_per_second": {"r²SCAN": 6.0, "HSE06": 5.9, "DD-PBE0": 5.9, "HISS": 6.0, "HSE06, relaxed": 5.9}, "range_in_decades": 0.1}, "400 °C": {"prefactor_THz": 9.1, "log10_of_the_rate_per_second": {"r²SCAN": 7.6, "HSE06": 7.5, "DD-PBE0": 7.5, "HISS": 7.6, "HSE06, relaxed": 7.5}, "range_in_decades": 0.1}}}, {"hop": "the vacancy moves", "saddles_on_the_way": 2, "film's_change": {"furthest_move": "O by 2.05 Å", "move_over_0.5_Å": "6 O, 1 Ga and 1 In", "bonds_broken": "3 In–O, 2 Ga–O and 3 Zn–O", "bonds_made": "4 In–O, 1 Ga–O and 1 Zn–O"}, "saddle": {"its_unstable_mode_moves_most": "O", "moving_O's_metals": "In at 2.08 Å (5 O), In at 2.12 Å (6 O), Ga at 2.12 Å (5 O)", "atoms_within_3.5_Å_of_the_moving_O_xyz": "O 0.00 0.00 0.00; In 0.70 1.88 0.55; In -2.09 -0.11 0.35; Ga 0.45 -2.06 0.18; O -1.42 -2.14 0.36; O 2.23 -1.71 0.61; O 2.55 1.48 -0.38; In -0.60 0.71 -3.04; O -2.53 1.93 -0.13; O -2.44 0.10 -2.20; In 2.45 -0.42 2.29; O 1.79 1.68 2.44", "imaginary_wavenumber_cm⁻¹": 64}, "end": {"metals_about_the_emptied_site": "In3Ga"}, "end_over_the_start_eV": {"r²SCAN": 0.48, "HSE06": 0.51, "DD-PBE0": 0.5, "HISS": 0.43, "HSE06, relaxed": 0.5}, "barrier_eV": {"r²SCAN": 0.93, "HSE06": 0.9, "DD-PBE0": 0.89, "HISS": 0.81, "HSE06, relaxed": 0.9}, "barrier's_range_across_methods": {"eV": 0.12, "percent_of_their_mean": 14}, "zero-point_change_eV": 0.03, "rates": {"100 °C": {"prefactor_THz": 4.4, "log10_of_the_rate_per_second": {"r²SCAN": 0.1, "HSE06": 0.5, "DD-PBE0": 0.7, "HISS": 1.7, "HSE06, relaxed": 0.5}, "range_in_decades": 1.7}, "250 °C": {"prefactor_THz": 5.2, "log10_of_the_rate_per_second": {"r²SCAN": 3.7, "HSE06": 4.0, "DD-PBE0": 4.2, "HISS": 4.9, "HSE06, relaxed": 4.1}, "range_in_decades": 1.2}, "400 °C": {"prefactor_THz": 5.7, "log10_of_the_rate_per_second": {"r²SCAN": 5.8, "HSE06": 6.0, "DD-PBE0": 6.1, "HISS": 6.7, "HSE06, relaxed": 6.0}, "range_in_decades": 0.9}}}, {"hop": "the vacancy moves", "saddles_on_the_way": 3, "at_the_highest": "a rearrangement on the way", "film's_change": {"furthest_move": "O by 2.87 Å", "move_over_0.5_Å": "6 O", "bonds_broken": "5 In–O and 1 Zn–O", "bonds_made": "6 In–O and 1 Zn–O"}, "saddle": {"its_unstable_mode_moves_most": "O", "moving_O's_metals": "Zn at 1.96 Å (5 O), Zn at 1.99 Å (5 O), In at 2.09 Å (6 O)", "atoms_within_3.5_Å_of_the_moving_O_xyz": "O 0.00 0.00 0.00; Zn 1.22 1.49 -0.36; Zn -0.69 0.16 1.86; In -1.30 -1.32 -0.96; O -1.79 -1.46 1.36; O 0.99 -0.27 2.75; O -0.32 2.76 -1.32; O 2.86 0.85 0.85; O -0.41 -0.98 -2.92; O 2.12 0.85 -2.11; O -2.50 0.44 -1.86; In -2.33 2.15 -0.55; In 1.77 -1.93 1.89; O -0.88 2.17 2.30; Ga 1.28 -0.48 -3.14", "imaginary_wavenumber_cm⁻¹": 75}, "end": {"metals_about_the_emptied_site": "In3"}, "end_over_the_start_eV": {"r²SCAN": 1.16, "HSE06": 1.34, "DD-PBE0": 1.39, "HISS": 1.56, "HSE06, relaxed": 1.33}, "barrier_eV": {"r²SCAN": 1.35, "HSE06": 1.46, "DD-PBE0": 1.48, "HISS": 1.57, "HSE06, relaxed": 1.46}, "barrier's_range_across_methods": {"eV": 0.22, "percent_of_their_mean": 15}, "zero-point_change_eV": -0.02, "rates": {"100 °C": {"prefactor_THz": 13.0, "log10_of_the_rate_per_second": {"r²SCAN": -5.1, "HSE06": -6.6, "DD-PBE0": -6.9, "HISS": -8.1, "HSE06, relaxed": -6.6}, "range_in_decades": 3.0}, "250 °C": {"prefactor_THz": 13.0, "log10_of_the_rate_per_second": {"r²SCAN": 0.1, "HSE06": -0.9, "DD-PBE0": -1.2, "HISS": -2.0, "HSE06, relaxed": -1.0}, "range_in_decades": 2.1}, "400 °C": {"prefactor_THz": 13.0, "log10_of_the_rate_per_second": {"r²SCAN": 3.0, "HSE06": 2.2, "DD-PBE0": 2.0, "HISS": 1.3, "HSE06, relaxed": 2.2}, "range_in_decades": 1.7}}, "notes": ["In HISS there is little or no barrier back, so the end wouldn't last."]}, {"hop": "the vacancy moves", "saddles_on_the_way": 1, "film's_change": {"furthest_move": "O by 2.40 Å", "move_over_0.5_Å": "6 O and 1 In", "bonds_broken": "2 In–O, 2 Ga–O and 1 Zn–O", "bonds_made": "4 In–O, 1 Ga–O and 1 Zn–O"}, "saddle": {"its_unstable_mode_moves_most": "O", "moving_O's_metals": "In at 2.01 Å (5 O), In at 2.04 Å (6 O)", "atoms_within_3.5_Å_of_the_moving_O_xyz": "O 0.00 0.00 0.00; In 0.66 -0.94 1.65; In -0.38 -0.66 -1.89; O 0.84 1.12 2.36; Ga -2.69 -0.54 0.32; O -0.95 1.43 -2.19; O -2.07 0.05 1.98; Zn -1.06 1.76 2.11; O 0.60 -2.50 -1.45; In 2.32 1.20 -1.52; O 1.29 2.69 -0.54; O -2.29 -1.35 -1.46; O 1.61 -0.46 -2.86; O 0.31 -3.02 1.44; In 1.94 2.55 1.39", "imaginary_wavenumber_cm⁻¹": 191}, "end": {"metals_about_the_emptied_site": "In2Ga"}, "end_over_the_start_eV": {"r²SCAN": 0.11, "HSE06": 0.09, "DD-PBE0": 0.06, "HISS": -0.08, "HSE06, relaxed": 0.08}, "barrier_eV": {"r²SCAN": 1.37, "HSE06": 1.34, "DD-PBE0": 1.33, "HISS": 1.31, "HSE06, relaxed": 1.32}, "barrier's_range_across_methods": {"eV": 0.06, "percent_of_their_mean": 5}, "zero-point_change_eV": 0.02, "rates": {"100 °C": {"prefactor_THz": 13.0, "log10_of_the_rate_per_second": {"r²SCAN": -5.4, "HSE06": -4.9, "DD-PBE0": -4.8, "HISS": -4.6, "HSE06, relaxed": -4.7}, "range_in_decades": 0.9}, "250 °C": {"prefactor_THz": 16.0, "log10_of_the_rate_per_second": {"r²SCAN": 0.0, "HSE06": 0.3, "DD-PBE0": 0.4, "HISS": 0.6, "HSE06, relaxed": 0.5}, "range_in_decades": 0.6}, "400 °C": {"prefactor_THz": 17.0, "log10_of_the_rate_per_second": {"r²SCAN": 3.0, "HSE06": 3.2, "DD-PBE0": 3.3, "HISS": 3.4, "HSE06, relaxed": 3.4}, "range_in_decades": 0.5}}}]}, {"charge": "0", "start": {"vacant_O_site_in_the_perfect_film": {"its_metals_(and_how_many_O_each_has)": "In at 2.05 Å (5 O), In at 2.08 Å (6 O), In at 2.13 Å (6 O)", "Bader_charge_e": -1.27, "electron's_potential_energy_over_the_mean_at_O_eV": 0.63}, "trapped_electrons": {"of_the_highest_filled_level": "In with 3 O has 22% (and gains 0.69 e), In with 4 O has 16% (and gains 0.49 e)", "closest_of_those_metals": "In–In at 2.72 Å, against 3.21 in the perfect film"}}, "search": "13 relaxations at neighbouring places, 16 NEBs and 13 saddles", "ionising": "It can give electrons to the conduction band. In r²SCAN the lowest such way found has its top 1.04 eV over the start. That is only an upper bound, and has no rate, since the band lies well over its true edge at this k-point. That way is lower than any hop that was found at this charge, so in r²SCAN it would probably ionise first.", "hops": [{"hop": "the vacancy moves", "saddles_on_the_way": 1, "film's_change": {"furthest_move": "O by 2.65 Å", "move_over_0.5_Å": "2 O and 1 In", "bonds_broken": "1 In–O, 1 Ga–O and 1 Zn–O", "bonds_made": "4 In–O and 2 Zn–O"}, "saddle": {"its_unstable_mode_moves_most": "O", "moving_O's_metals": "In at 2.14 Å (6 O), In at 2.16 Å (6 O), In at 2.18 Å (5 O)", "atoms_within_3.5_Å_of_the_moving_O_xyz": "O 0.00 0.00 0.00; In -1.10 1.82 0.16; In 2.13 -0.37 -0.09; In -0.46 -2.12 -0.15; O -0.28 2.11 -1.84; O -1.10 -2.00 1.89; O 1.86 -1.95 1.23; O 1.44 -2.10 -1.54; Ga -1.87 -0.55 -2.34; O 2.49 1.30 -1.36; O -1.62 1.68 2.43", "imaginary_wavenumber_cm⁻¹": 129}, "end": {"trapped_electrons": {"of_the_highest_filled_level": "Ga with 3 O has 24% (and gains 0.73 e), In with 5 O has 13% (and gains 0.41 e)", "closest_of_those_metals": "Ga–In at 2.73 Å, against 3.10 in the perfect film"}, "metals_about_the_emptied_site": "In2Ga"}, "end_over_the_start_eV": {"r²SCAN": 0.63, "HSE06": 0.76, "DD-PBE0": 0.81, "HISS": 0.99, "HSE06, relaxed": 0.76}, "barrier_eV": {"r²SCAN": 1.81, "HSE06": 2.14, "HSE06, relaxed": 2.15}, "barrier's_range_across_methods": {"eV": 0.34, "percent_of_their_mean": 17}, "zero-point_change_eV": -0.11, "notes": ["At the saddle, in DD-PBE0 and HISS, the electrons lie in the conduction band, so there is no value.", "At the saddle, in r²SCAN, HSE06 and relaxed HSE06, the highest filled level lies over the conduction edge or within 0.3 eV of it, so in a larger cell the band may take its electrons.", "At the saddle, in DD-PBE0 and HISS, two electrons are unpaired, though the structure was found without spin.", "At the saddle, the program warns of gap_may_close in HSE06, DD-PBE0, HISS and relaxed HSE06."]}]}], "note_on_the_runs": "A run of rough relaxations has up to four, with the time of all and the steps of the longest.", "run_times": ["rough r²SCAN relaxations of a search, in our DFT code, 10 runs (173 atoms): 121 to 1,025 s each on 4 vCPUs (AMD EPYC, Intel Xeon).", "rough r²SCAN bands, with their saddles and descents, in our DFT code, 63 runs (173 atoms): 147 to 3,080 s each on 4 vCPUs (AMD EPYC, Intel Xeon).", "a rough r²SCAN saddle and its descents, in our DFT code (173 atoms): 682 s on 4 vCPUs (AMD EPYC).", "r²SCAN saddle search and single point, in our DFT code, 6 runs (173 atoms): 218 to 652 s each on 8 vCPUs (AMD EPYC, AMD EPYC 9755, Intel Xeon).", "single points in HSE06, DD-PBE0, HISS, with the search for lower states, in our DFT code, 10 runs (173 atoms): 39 to 290 s each on one H100.", "HSE06 saddle search and single point, in our DFT code, 5 runs (173 atoms): 31 to 37 s each on one H100.", "r²SCAN relaxation and single point, in our DFT code, 5 runs (173 atoms): 176 to 306 s each on 8 vCPUs (AMD EPYC, AMD EPYC 9755).", "HSE06 relaxation and single point, in our DFT code, 5 runs (173 atoms): 23 to 44 s each on one H100.", "the whole cell's rough r²SCAN force constants, by finite differences, in our DFT code, 7 runs (173 atoms): 188 to 224 s each on one H100."]}